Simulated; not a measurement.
{"formula": "Ag3TaSe2S2", "space_group": "Cmm2", "property": "infrared spectrum", "method": {"name": "r²SCAN+rVV10, from the harmonic vibrations at Γ and the Born charges, with the response to a field in r²SCAN", "program": "dft", "known_error": "In our tests of r²SCAN on 200 measured infrared and Raman lines of 41 crystals, half of the frequencies were within 1.6% and nine in ten within 7%, soft ones worst, but no intensity was compared with a measurement."}, "notes": ["By symmetry, the optical modes are 3A2, seen in Raman spectra alone; and 6A1 + 6B1 + 6B2, seen in both Raman and infrared spectra.", "Only a few kinds of bond are examined in naming a mode's motion, so it may also stretch others.", "The lines are at their harmonic, transverse frequencies. Stability away from Γ wasn't calculated. Intensities are areas, averaged over directions and for a mole of the formula as it's written. A relative one has the largest as 100, and is null where symmetry forbids the line. Brackets give the direction of the field that is absorbed. Only the main shares of the kinetic energy are given.", "The values leave out spin–orbit coupling.", "The remaining notes are on the crystal's structure and ground state.", "r²SCAN+rVV10 puts Cu's and Ag's filled d levels too high, so such a compound's gap is typically 0.6 to 1.1 eV too narrow, and can close."], "values": {"infrared_active_lines": 18, "strongest_line_cm-1": 373, "its_intensity_km_per_mol": 161, "total_intensity_km_per_mol": 376, "highest_polar_longitudinal_frequency_cm-1": 391, "lines": [{"frequency_cm-1": 34, "symmetry": "B1 (∥ a)", "relative_intensity": 0, "raman_active": true, "kinetic_energy": "Ag 77%, Se 20%"}, {"frequency_cm-1": 35, "symmetry": "A2", "relative_intensity": null, "raman_active": true, "kinetic_energy": "Ag 82%"}, {"frequency_cm-1": 36, "symmetry": "B2 (∥ b)", "relative_intensity": 0, "raman_active": true, "kinetic_energy": "Ag 87%"}, {"frequency_cm-1": 95, "symmetry": "B2 (∥ b)", "relative_intensity": 0, "raman_active": true, "kinetic_energy": "Ag 68%, Ta 29%"}, {"frequency_cm-1": 98, "symmetry": "A1 (∥ c)", "relative_intensity": 0, "raman_active": true, "kinetic_energy": "Ag 74%, Ta 23%"}, {"frequency_cm-1": 99, "symmetry": "B1 (∥ a)", "relative_intensity": 0, "raman_active": true, "kinetic_energy": "Ag 82%, Ta 16%"}, {"frequency_cm-1": 108, "symmetry": "B1 (∥ a)", "relative_intensity": 2, "raman_active": true, "kinetic_energy": "Ag 52%, Se 26%, Ta 20%"}, {"frequency_cm-1": 111, "symmetry": "A1 (∥ c)", "relative_intensity": 2, "raman_active": true, "kinetic_energy": "Ag 57%, Se 20%, Ta 19%"}, {"frequency_cm-1": 117, "symmetry": "B2 (∥ b)", "relative_intensity": 1, "raman_active": true, "kinetic_energy": "Ag 65%, Ta 22%"}, {"frequency_cm-1": 161, "symmetry": "A2", "relative_intensity": null, "raman_active": true, "kinetic_energy": "Se 84%, Ag 16%"}, {"frequency_cm-1": 163, "symmetry": "B1 (∥ a)", "relative_intensity": 0, "raman_active": true, "kinetic_energy": "Se 71%, Ag 27%"}, {"frequency_cm-1": 170, "symmetry": "B2 (∥ b)", "relative_intensity": 4, "raman_active": true, "kinetic_energy": "Se 68%, Ag 24%"}, {"frequency_cm-1": 175, "symmetry": "A1 (∥ c)", "relative_intensity": 2, "raman_active": true, "kinetic_energy": "Se 80%, Ag 17%"}, {"frequency_cm-1": 239, "symmetry": "B2 (∥ b)", "relative_intensity": 4, "raman_active": true, "kinetic_energy": "S 86%"}, {"frequency_cm-1": 241, "symmetry": "A1 (∥ c)", "relative_intensity": 14, "raman_active": true, "kinetic_energy": "Se 75%, Ta 19%", "motion": "stretches Ta–Se"}, {"frequency_cm-1": 246, "symmetry": "B1 (∥ a)", "relative_intensity": 14, "raman_active": true, "kinetic_energy": "Se 48%, S 22%, Ta 19%", "motion": "stretches Ta–Se"}, {"frequency_cm-1": 257, "symmetry": "A2", "relative_intensity": null, "raman_active": true, "kinetic_energy": "S 94%"}, {"frequency_cm-1": 262, "symmetry": "B1 (∥ a)", "relative_intensity": 29, "raman_active": true, "kinetic_energy": "S 62%, Ta 19%"}, {"frequency_cm-1": 272, "symmetry": "A1 (∥ c)", "relative_intensity": 10, "raman_active": true, "kinetic_energy": "S 91%"}, {"frequency_cm-1": 373, "symmetry": "B2 (∥ b)", "relative_intensity": 100, "raman_active": true, "kinetic_energy": "S 80%, Ta 18%", "motion": "stretches Ta–S"}, {"frequency_cm-1": 386, "symmetry": "A1 (∥ c)", "relative_intensity": 51, "raman_active": true, "kinetic_energy": "S 91%", "motion": "stretches Ta–S"}]}, "structure": {"cell": {"a": 8.367, "b": 8.825, "c": 6.077}, "sites": [["Ag", "2a", 0, 0, 0], ["Ag", "4c", 0.25, 0.25, 0.4994], ["Ta", "2a", 0, 0, 0.5006], ["Se", "4d", 0.2437, 0, 0.7333], ["S", "4e", 0, 0.2138, 0.2773]], "relaxed_in": "r²SCAN+rVV10", "starting_structure": "a guess, made by putting other elements into another crystal's structure, and relaxing or resizing it with learned potentials"}, "ground_state": {"method": "r²SCAN+rVV10", "program": "dft", "energy_above_hull_meV_per_atom": 53, "magnetic_order": "none"}, "notes_on_the_results": {"notes": ["The Born charges, as means over directions and each element's atoms, are 0.45 for Ag, 1.99 for Ta, −0.79 for Se and −0.89 for S. A line's dipole needn't follow from the mean Born charges, since their principal values run from −1.57 to −0.35 for Se and from −1.84 to −0.36 for S."]}, "run_times": {"this_property": ["r²SCAN+rVV10 finite-difference Γ-point phonons with their ground state (8 atoms, 105 k-points): 77 s on 16 vCPUs (AMD EPYC).", "r²SCAN DFPT permittivity and Born charges with their ground state (8 atoms, 105 k-points, further k-points of its own for the field's response): 18 s on 16 vCPUs (AMD EPYC).", "Together these used 25 vCPU-minutes."]}}